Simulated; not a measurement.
{"formula": "CsLa3CBr6", "space_group": "C2/m", "property": "Bader charges", "method": {"name": "r²SCAN+rVV10, with Bader's analysis of the density", "program": "our DFT code", "known_error": "In our tests on over 100 crystals, our DFT code's and VASP's mean charges of an element differed by 0.01 e in the median, and by about 0.3 e at most, in perchlorates, where our DFT code's match a calculation with all the electrons."}, "notes": ["Sites are numbered by element in the order of the structure's list, and are given only where an element's atoms differ by 0.05 e or more.", "A Bader charge is not an oxidation state: in a salt it's usually smaller, and in an alloy it also counts how the atoms share the space.", "Our own script averages the atoms' charges, and gives any maximum of the density on a bond between two like atoms of a non-metal or metalloid to those atoms."], "caution": "The crystal's structure or ground state is in some doubt; see the notes after the results.", "structure": {"cell": {"a": 9.012, "b": 17.815, "c": 9.14, "beta": 91.8}, "sites": [["Cs", "4g", 0, 0.1573, 0], ["La", "4h", 0, 0.3275, 0.5], ["La", "4i", 0.2317, 0, 0.5791], ["La", "4i", 0.4147, 0, 0.2314], ["C", "4h", 0, 0.46, 0.5], ["Br", "4i", 0.0869, 0, 0.2777], ["Br", "4i", 0.2842, 0, 0.9057], ["Br", "8j", 0.1117, 0.3338, 0.8193], ["Br", "8j", 0.1829, 0.1668, 0.6075]], "relaxed_in": "r²SCAN+rVV10", "starting_structure": "a guess, made by putting other elements into another crystal's structure, and relaxing or resizing it with learned potentials"}, "values": {"mean_charges_e": {"Cs": 0.87, "La": 1.7, "C": -1.42, "Br": -0.76}, "charges_of_unlike_sites_e": {"La1": 1.84, "La2": 1.62, "La3": 1.64}, "mean_basin_volumes_Å3": {"Cs": 40.8, "La": 22.8, "C": 15.5, "Br": 39.3}}, "ground_state": {"method": "r²SCAN+rVV10", "program": "our DFT code", "energy_above_hull_meV_per_atom": 0, "magnetic_order": "none"}, "notes_on_the_results": {"notes": ["The remaining notes are on the crystal's structure and ground state.", "The crystal's relaxation began in space group P-1 with 22 atoms in the primitive cell, and ended within 0.03 Å of the higher symmetry of space group C2/m.", "In r²SCAN+rVV10, a gap as narrow as this crystal's is often half the real one, or less."]}, "run_times": {"this_property": ["Our DFT code, r²SCAN+rVV10 single point with Bader charges (22 atoms, 4×4×4 k-mesh): 31 s on 16 vCPUs (Intel Xeon)."]}}